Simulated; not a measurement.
{"subject": "Diffusion of W along the Σ5 (210)[001] symmetric tilt boundary of Rh (fcc)", "series": ["Solutes and the host's own atoms diffusing along the Σ5 (210)[001] symmetric tilt boundary of Rh (fcc), in which the moving element changes", "Diffusion of W along grain boundaries of Rh (fcc), in which the boundary changes", "Diffusion of W along the Σ5 (210)[001] symmetric tilt boundary of metals, in which the host changes"], "method": "Plane-wave PAW r²SCAN, at a cutoff of 450 eV, with no spin–orbit coupling, zero-point energy, tunnelling or entropy. The periodic cell has 150 sites and one defect, 8.5 Å from its images. Its size is fixed, as are the atoms at its second boundary, 13.1 Å away. The perfect crystal's cell has 108 sites, and meshes that are about as dense. A learned potential proposed the defect's forms and the hops between them, some of several atoms at once, within about 4.5 Å of the boundary. An optimiser of ours then relaxed on r²SCAN's forces the forms that might be lowest, and the forms and saddles of the lowest routes, aiming at 0.03 eV/Å, on 5 k-points and with a Gaussian smearing of 0.25 eV. Those runs had no spin. It passed by those of the host's hops that the potential, corrected by the case's DFT results, put about 0.3 eV or more under their route's top. Hops in which atoms pass from site to site in a ring round the cell were left out. Each relaxed hop was traced from end to end, in steps that move no atom by more than about 1 Å, so a short one may have no points but its ends and its top. No frequencies were calculated. Each energy is a single point on 25 k-points, with a search for lower electronic states, extrapolated from a smearing of 0.15 eV. There the program solves a few k-points and interpolates to the rest, and the search's trials take a coarser mesh. The other methods are such single points on r²SCAN's deciding structures, on 25 k-points, scaled to their own volume of Rh: PBEsol (360 eV, lengths × 0.9943) and RPBE (360 eV, lengths × 1.0142). Lengths, charges and moments are r²SCAN's. A route is a chain of hops that carries W on without end, at least partly along the named direction, and its migration barrier is its highest point over that defect's lowest form. A guest and its vacancy or extra atom travel together, within about half the cell's width, so routes on which they part are left out. Each activation energy counts from the lowest state in its own cell, so where the boundary binds the mover it can have a higher one than the crystal and still carry more. An activation energy adds the cost of forming that defect from the lowest state of W in the same cell, with the host's atoms taken from or given to the perfect crystal.", "known_errors": "In random cases without a gap, a second search, twice as hard and on another potential, changed the easiest direction's value by 0.03 eV on average (2% of the mean value), and by over 0.1 eV in 4 of 32, and the other direction's by 0.02 eV on average (1% of the mean value), and by over 0.1 eV in 3 of 32. In tests, mostly of metals' grain boundaries, a new search in a cell of about twice the area changed the easiest direction's value by 0.15 eV on average (8% of the mean value), and by over 0.1 eV in 7 of 12, and the other direction's by 0.13 eV on average (6% of the mean value), and by over 0.1 eV in 3 of 11. One ordered boundary or interface at 0 K isn't a real one, which is more disordered and has many routes.", "lab_check": "This sort missed its lab check, of activation energies in metals. Differences between guests in one metal were off by 0.41 eV, or 148% of their measured size. Differences between metals' self-diffusion were off by 0.50 eV, or 54% of their measured size. Most guests' measurements are of the triple product, which includes segregation, and were compared with the route's top over the guest in the perfect crystal. The median of three of our higher-energy boundaries stood for a polycrystal. Each was taken in its easiest direction, though a real polycrystal needs the harder ones too.", "clean_boundary": {"method": "r²SCAN", "crystal": "fcc", "sigma": 5, "disorientation_deg": 36.87, "energy_J_m2": 1.457, "excess_volume_A": 0.38, "work_of_separation_J_m2": 4.15, "roomiest_hole_radius_A": 2.2, "roomiest_hole_radius_in_the_bulk_A": 1.9, "repeat_in_coincidence_cells": 1, "found_by": "A search of 1,798 trials on interatomic potentials, ranked by the learned PET-MAD, varied the grains' slide, the boundary's number of atoms and its repeat, at the crystal's composition. r²SCAN relaxed the lowest candidates, and this is the lowest of those that ended soundly, or the simplest that ties with it."}, "in_the_perfect_crystal": [{"defect": "W on a site", "searched": {"PET-MAD": {"starts": 5, "forms": 1}, "r²SCAN": {"forms": 1}}, "forms": [{"form": "A", "W": {"neighbours_A": {"Rh": [2.67, 2.67, 2.67, 2.67, 2.67, 2.67, 2.67, 2.67, 2.67, 2.67, 2.67, 2.67]}, "next_atom_beyond_those_A": 3.8, "Voronoi_volume_A3": 13.5, "from_the_nearest_Rh_site_A": 0.0, "Bader_charge_e": 1.19}, "over_the_lowest_form_eV": {"r²SCAN": 0.0}}], "lowest_form_over_the_lowest_state_of_W_here_eV": {"r²SCAN": 0.0, "PBEsol": 0.0, "RPBE": 0.0}}, {"defect": "W in place of Rh, with one Rh vacancy", "searched": {"PET-MAD": {"starts": 20, "forms": 6, "paths": 12}, "r²SCAN": {"forms": 3, "paths": 1}}, "forms": [{"form": "A", "W": {"neighbours_A": {"Rh": [2.65, 2.65, 2.65, 2.65, 2.67, 2.67, 2.68, 2.69, 2.69, 2.69, 2.69, 2.72]}, "next_atom_beyond_those_A": 3.78, "Voronoi_volume_A3": 13.5, "from_the_nearest_Rh_site_A": 0.04, "Bader_charge_e": 1.2}, "emptiest_Rh_site_before_it_was_emptied": {"neighbours_A": {"Rh": [2.69, 2.69, 2.69, 2.69, 2.69, 2.69, 2.69, 2.69, 2.69, 2.69, 2.69, 2.69]}, "next_atom_beyond_those_A": 3.8, "Voronoi_volume_A3": 13.7}, "nearest_atom_to_that_site_now_A": 2.64, "W_to_that_A": 5.33, "over_the_lowest_form_eV": {"r²SCAN": 0.0}}, {"form": "B", "W": {"neighbours_A": {"Rh": [2.67, 2.67, 2.67, 2.67, 2.67, 2.67, 2.67, 2.67, 2.67, 2.67, 2.67, 2.67]}, "next_atom_beyond_those_A": 3.8, "Voronoi_volume_A3": 13.5, "from_the_nearest_Rh_site_A": 0.0, "Bader_charge_e": 1.19}, "emptiest_Rh_site_before_it_was_emptied": {"neighbours_A": {"Rh": [2.69, 2.69, 2.69, 2.69, 2.69, 2.69, 2.69, 2.69, 2.69, 2.69, 2.69, 2.69]}, "next_atom_beyond_those_A": 3.8, "Voronoi_volume_A3": 13.7}, "nearest_atom_to_that_site_now_A": 2.63, "W_to_that_A": 7.11, "over_the_lowest_form_eV": {"r²SCAN": 0.05}}, {"form": "C", "W": {"neighbours_A": {"Rh": [2.62, 2.62, 2.62, 2.62, 2.67, 2.67, 2.67, 2.69, 2.69, 2.69, 2.69]}, "next_atom_beyond_those_A": 3.75, "Voronoi_volume_A3": 14.3, "from_the_nearest_Rh_site_A": 0.04, "Bader_charge_e": 1.18}, "emptiest_Rh_site_before_it_was_emptied": {"neighbours_A": {"Rh": [2.69, 2.69, 2.69, 2.69, 2.69, 2.69, 2.69, 2.69, 2.69, 2.69, 2.69, 2.69]}, "next_atom_beyond_those_A": 3.8, "Voronoi_volume_A3": 13.7}, "nearest_atom_to_that_site_now_A": 2.62, "W_to_that_A": 2.65, "over_the_lowest_form_eV": {"r²SCAN": 0.16}}], "lowest_form_over_the_lowest_state_of_W_here_eV": {"r²SCAN": 1.73, "PBEsol": 1.96, "RPBE": 1.62}, "main_hops": [{"hop": 1, "between_forms": ["C", "C"], "atoms_that_move_A": [["W", 2.61]], "W_at_the_top": {"neighbours_A": {"Rh": [2.43, 2.43, 2.43, 2.43, 2.89, 2.89, 2.91, 2.91]}, "next_atom_beyond_those_A": 3.53, "Voronoi_volume_A3": 16.9, "Bader_charge_e": 1.17}, "top_over_its_two_ends_eV": {"r²SCAN": [2.28, 2.28]}, "top_over_the_lowest_form_eV": {"r²SCAN": 2.44}}], "lowest_route_in_any_direction": {"hops_in_a_repeat": 4, "repeat_A": 2.69, "highest_hop": 1, "migration_barrier_eV": {"r²SCAN": 2.44, "PBEsol": 2.48, "RPBE": 2.28}}}, {"defect": "W as an interstitial, or on a site beside an interstitial Rh atom", "not_calculated": "The learned potential put this defect's forms, and any routes that it found, over 1 eV above another's."}], "at_the_boundary": [{"defect": "W on a site", "searched": {"PET-MAD": {"starts": 27, "forms": 11}, "r²SCAN": {"forms": 5}}, "forms": [{"form": "A", "W": {"height_A": 2.62, "neighbours_A": {"Rh": [2.57, 2.57, 2.65, 2.66, 2.67, 2.69, 2.7, 2.7, 2.72, 2.72, 2.74, 2.78]}, "next_atom_beyond_those_A": 3.69, "Voronoi_volume_A3": 13.6, "from_the_nearest_Rh_site_A": 0.07, "Bader_charge_e": 1.18}, "over_the_lowest_form_eV": {"r²SCAN": 0.0}}, {"form": "B", "W": {"height_A": 4.44, "neighbours_A": {"Rh": [2.63, 2.63, 2.66, 2.66, 2.67, 2.68, 2.68, 2.69, 2.69, 2.7, 2.7, 2.7]}, "next_atom_beyond_those_A": 3.64, "Voronoi_volume_A3": 13.5, "from_the_nearest_Rh_site_A": 0.02, "Bader_charge_e": 1.19}, "over_the_lowest_form_eV": {"r²SCAN": 0.09}}], "lowest_form_over_the_lowest_state_of_W_here_eV": {"r²SCAN": 0.0, "PBEsol": 0.0, "RPBE": 0.0}}, {"defect": "W in place of Rh, with one Rh vacancy", "searched": {"PET-MAD": {"starts": 252, "forms": 234, "paths": 430}, "r²SCAN": {"forms": 39, "paths": 19, "further_tops_looked_at": 10}}, "forms": [{"form": "A", "W": {"height_A": 2.58, "neighbours_A": {"Rh": [2.56, 2.56, 2.67, 2.67, 2.69, 2.7, 2.7, 2.7, 2.71, 2.71, 2.73, 2.75]}, "next_atom_beyond_those_A": 3.79, "Voronoi_volume_A3": 13.6, "from_the_nearest_Rh_site_A": 0.12, "Bader_charge_e": 1.18}, "emptiest_Rh_site_before_it_was_emptied": {"height_A": 1.15, "neighbours_A": {"Rh": [2.37, 2.58, 2.58, 2.6, 2.6, 2.65, 2.65, 2.78, 2.78, 2.85]}, "next_atom_beyond_those_A": 3.63, "Voronoi_volume_A3": 14.3}, "nearest_atom_to_that_site_now_A": 2.08, "W_to_that_A": 3.73, "over_the_lowest_form_eV": {"r²SCAN": 0.0}}, {"form": "B", "W": {"height_A": 2.66, "neighbours_A": {"Rh": [2.55, 2.55, 2.67, 2.67, 2.69, 2.7, 2.7, 2.7, 2.71, 2.72, 2.74, 2.76]}, "next_atom_beyond_those_A": 3.79, "Voronoi_volume_A3": 13.6, "from_the_nearest_Rh_site_A": 0.12, "Bader_charge_e": 1.18}, "emptiest_Rh_site_before_it_was_emptied": {"height_A": 1.22, "neighbours_A": {"Rh": [2.37, 2.59, 2.59, 2.6, 2.61, 2.64, 2.64, 2.79, 2.83, 2.83]}, "next_atom_beyond_those_A": 3.64, "Voronoi_volume_A3": 14.4}, "nearest_atom_to_that_site_now_A": 2.08, "W_to_that_A": 3.71, "over_the_lowest_form_eV": {"r²SCAN": 0.03}}, {"form": "C", "W": {"height_A": 2.59, "neighbours_A": {"Rh": [2.55, 2.58, 2.64, 2.65, 2.65, 2.67, 2.72, 2.72, 2.74, 2.74, 2.75, 2.77]}, "next_atom_beyond_those_A": 3.66, "Voronoi_volume_A3": 13.6, "from_the_nearest_Rh_site_A": 0.11, "Bader_charge_e": 1.19}, "emptiest_Rh_site_before_it_was_emptied": {"height_A": 1.15, "neighbours_A": {"Rh": [2.37, 2.58, 2.58, 2.6, 2.6, 2.65, 2.65, 2.78, 2.78, 2.85]}, "next_atom_beyond_those_A": 3.63, "Voronoi_volume_A3": 14.3}, "nearest_atom_to_that_site_now_A": 2.09, "W_to_that_A": 5.28, "over_the_lowest_form_eV": {"r²SCAN": 0.05}}, {"form": "D", "W": {"height_A": 1.23, "neighbours_A": {"Rh": [2.35, 2.54, 2.54, 2.56, 2.59, 2.61, 2.62, 2.77, 2.84, 2.85]}, "next_atom_beyond_those_A": 3.62, "Voronoi_volume_A3": 13.9, "from_the_nearest_Rh_site_A": 0.03, "Bader_charge_e": 1.18}, "emptiest_Rh_site_before_it_was_emptied": {"height_A": 1.22, "neighbours_A": {"Rh": [2.37, 2.59, 2.59, 2.6, 2.61, 2.64, 2.64, 2.79, 2.83, 2.83]}, "next_atom_beyond_those_A": 3.64, "Voronoi_volume_A3": 14.4}, "nearest_atom_to_that_site_now_A": 2.09, "W_to_that_A": 4.64, "over_the_lowest_form_eV": {"r²SCAN": 0.26}}, {"form": "E", "W": {"height_A": 1.77, "neighbours_A": {"Rh": [2.61, 2.62, 2.63, 2.66, 2.67, 2.69, 2.71, 2.71, 2.72, 2.74, 2.8]}, "next_atom_beyond_those_A": 3.48, "Voronoi_volume_A3": 14.5, "from_the_nearest_Rh_site_A": 0.1, "Bader_charge_e": 1.16}, "emptiest_Rh_site_before_it_was_emptied": {"height_A": 1.15, "neighbours_A": {"Rh": [2.37, 2.58, 2.58, 2.6, 2.6, 2.65, 2.65, 2.78, 2.78, 2.85]}, "next_atom_beyond_those_A": 3.63, "Voronoi_volume_A3": 14.3}, "nearest_atom_to_that_site_now_A": 2.1, "W_to_that_A": 3.91, "over_the_lowest_form_eV": {"r²SCAN": 0.35}}, {"form": "F", "W": {"height_A": 1.77, "neighbours_A": {"Rh": [2.61, 2.61, 2.63, 2.63, 2.63, 2.67, 2.67, 2.73, 2.77, 2.8, 2.8]}, "next_atom_beyond_those_A": 3.51, "Voronoi_volume_A3": 14.5, "from_the_nearest_Rh_site_A": 0.12, "Bader_charge_e": 1.16}, "emptiest_Rh_site_before_it_was_emptied": {"height_A": 1.15, "neighbours_A": {"Rh": [2.37, 2.58, 2.58, 2.6, 2.6, 2.65, 2.65, 2.78, 2.78, 2.85]}, "next_atom_beyond_those_A": 3.63, "Voronoi_volume_A3": 14.3}, "nearest_atom_to_that_site_now_A": 2.11, "W_to_that_A": 3.77, "over_the_lowest_form_eV": {"r²SCAN": 0.36}}, {"form": "G", "W": {"height_A": 1.82, "neighbours_A": {"Rh": [2.62, 2.62, 2.62, 2.65, 2.66, 2.67, 2.68, 2.7, 2.71, 2.78]}, "next_atom_beyond_those_A": 3.52, "Voronoi_volume_A3": 15.5, "from_the_nearest_Rh_site_A": 0.06, "Bader_charge_e": 1.16}, "emptiest_Rh_site_before_it_was_emptied": {"height_A": 1.22, "neighbours_A": {"Rh": [2.37, 2.59, 2.59, 2.6, 2.61, 2.64, 2.64, 2.79, 2.83, 2.83]}, "next_atom_beyond_those_A": 3.64, "Voronoi_volume_A3": 14.4}, "nearest_atom_to_that_site_now_A": 2.09, "W_to_that_A": 2.61, "over_the_lowest_form_eV": {"r²SCAN": 0.41}}, {"form": "H", "W": {"height_A": 1.84, "neighbours_A": {"Rh": [2.59, 2.59, 2.63, 2.68, 2.69, 2.69, 2.69, 2.71, 2.73, 2.74, 2.75]}, "next_atom_beyond_those_A": 3.59, "Voronoi_volume_A3": 14.5, "from_the_nearest_Rh_site_A": 0.04, "Bader_charge_e": 1.16}, "emptiest_Rh_site_before_it_was_emptied": {"height_A": 1.22, "neighbours_A": {"Rh": [2.37, 2.59, 2.59, 2.6, 2.61, 2.64, 2.64, 2.79, 2.83, 2.83]}, "next_atom_beyond_those_A": 3.64, "Voronoi_volume_A3": 14.4}, "nearest_atom_to_that_site_now_A": 2.09, "W_to_that_A": 4.59, "over_the_lowest_form_eV": {"r²SCAN": 0.42}}, {"form": "I", "W": {"height_A": 1.26, "neighbours_A": {"Rh": [2.36, 2.5, 2.53, 2.53, 2.59, 2.61, 2.76, 2.78, 2.84]}, "next_atom_beyond_those_A": 3.61, "Voronoi_volume_A3": 15.5, "from_the_nearest_Rh_site_A": 0.04, "Bader_charge_e": 1.17}, "emptiest_Rh_site_before_it_was_emptied": {"height_A": 1.87, "neighbours_A": {"Rh": [2.61, 2.64, 2.64, 2.7, 2.71, 2.71, 2.73, 2.74, 2.74, 2.76, 2.76]}, "next_atom_beyond_those_A": 3.66, "Voronoi_volume_A3": 15.0}, "nearest_atom_to_that_site_now_A": 2.45, "W_to_that_A": 2.64, "over_the_lowest_form_eV": {"r²SCAN": 0.85}}], "lowest_form_over_the_lowest_state_of_W_here_eV": {"r²SCAN": 1.06, "PBEsol": 1.16, "RPBE": 0.95}, "main_hops": [{"hop": 1, "between_forms": ["D", "G"], "atoms_that_move_A": [["Rh", 2.61], ["W", 2.6]], "W_at_the_top": {"height_A": 1.2, "neighbours_A": {"Rh": [2.44, 2.45, 2.5, 2.52, 2.59, 2.66, 2.75, 2.98]}, "next_atom_beyond_those_A": 3.16, "Voronoi_volume_A3": 15.2, "Bader_charge_e": 1.19}, "top_over_its_two_ends_eV": {"r²SCAN": [1.05, 0.9]}, "top_over_the_lowest_form_eV": {"r²SCAN": 1.31}}, {"hop": 2, "between_forms": ["E", "F"], "atoms_that_move_A": [["Rh", 2.58], ["Rh", 2.53]], "Rh_at_the_top": {"height_A": 1.11, "neighbours_A": {"Rh": [2.46, 2.47, 2.51, 2.57, 2.66, 2.74, 2.81, 2.95]}, "next_atom_beyond_those_A": 3.21, "Voronoi_volume_A3": 15.7, "Bader_charge_e": 0.01}, "top_over_its_two_ends_eV": {"r²SCAN": [1.03, 1.02]}, "top_over_the_lowest_form_eV": {"r²SCAN": 1.38}}, {"hop": 3, "between_forms": ["I", "G"], "atoms_that_move_A": [["W", 2.61]], "W_at_the_top": {"height_A": 1.18, "neighbours_A": {"Rh": [2.38, 2.47, 2.51, 2.55, 2.57, 2.79, 2.82]}, "next_atom_beyond_those_A": 3.22, "Voronoi_volume_A3": 16.0, "Bader_charge_e": 1.17}, "top_over_its_two_ends_eV": {"r²SCAN": [0.55, 0.99]}, "top_over_the_lowest_form_eV": {"r²SCAN": 1.4}}, {"hop": 4, "between_forms": ["H", "G"], "atoms_that_move_A": [["Rh", 2.61], ["Rh", 2.56]], "Rh_at_the_top": {"height_A": 1.13, "neighbours_A": {"Rh": [2.46, 2.46, 2.48, 2.6, 2.62, 2.7, 2.84]}, "next_atom_beyond_those_A": 3.1, "Voronoi_volume_A3": 15.6, "Bader_charge_e": -0.03}, "top_over_its_two_ends_eV": {"r²SCAN": [1.15, 1.16]}, "top_over_the_lowest_form_eV": {"r²SCAN": 1.57}}], "lowest_route_along_[001]": {"highest_hop": 2, "migration_barrier_eV": {"r²SCAN": 1.38, "PBEsol": 1.42, "RPBE": 1.28}}, "lowest_route_along_[1-20]": {"hops_in_a_repeat": 9, "repeat_A": {"[001]": 1.9, "[1-20]": 4.25}, "highest_hop": 4, "migration_barrier_eV": {"r²SCAN": 1.57, "PBEsol": 1.58, "RPBE": 1.46}}}, {"defect": "W as an interstitial, or on a site beside an interstitial Rh atom", "searched": {"PET-MAD": {"starts": 156, "forms": 42, "paths": 657}, "r²SCAN": {"forms": 13, "paths": 4, "further_tops_looked_at": 15}}, "forms": [{"form": "A", "W": {"height_A": 2.68, "neighbours_A": {"Rh": [2.57, 2.58, 2.59, 2.67, 2.67, 2.69, 2.69, 2.69, 2.7, 2.72, 2.75, 2.8]}, "next_atom_beyond_those_A": 3.73, "Voronoi_volume_A3": 13.5, "from_the_nearest_Rh_site_A": 0.03, "Bader_charge_e": 1.18}, "Rh_atom_farthest_off_a_site": {"height_A": 0.08, "neighbours_A": {"Rh": [2.37, 2.39, 2.48, 2.49, 2.51, 2.51, 2.56, 2.69, 2.71]}, "next_atom_beyond_those_A": 3.07, "Voronoi_volume_A3": 12.5, "from_the_nearest_Rh_site_A": 2.08}, "W_to_that_A": 4.32, "host_atoms_well_off_their_sites": 1, "over_the_lowest_form_eV": {"r²SCAN": 0.0}}, {"form": "B", "W": {"height_A": 4.44, "neighbours_A": {"Rh": [2.61, 2.63, 2.64, 2.65, 2.65, 2.67, 2.69, 2.69, 2.7, 2.71, 2.71, 2.74]}, "next_atom_beyond_those_A": 3.62, "Voronoi_volume_A3": 13.5, "from_the_nearest_Rh_site_A": 0.04, "Bader_charge_e": 1.2}, "Rh_atom_farthest_off_a_site": {"height_A": 0.11, "neighbours_A": {"Rh": [2.36, 2.39, 2.49, 2.49, 2.52, 2.52, 2.57, 2.71, 2.72]}, "next_atom_beyond_those_A": 3.03, "Voronoi_volume_A3": 12.6, "from_the_nearest_Rh_site_A": 2.05}, "W_to_that_A": 5.26, "host_atoms_well_off_their_sites": 1, "over_the_lowest_form_eV": {"r²SCAN": 0.03}}, {"form": "C", "W": {"height_A": 1.24, "neighbours_A": {"Rh": [2.39, 2.56, 2.57, 2.58, 2.61, 2.61, 2.62, 2.74, 2.76, 2.81]}, "next_atom_beyond_those_A": 3.66, "Voronoi_volume_A3": 14.0, "from_the_nearest_Rh_site_A": 0.02, "Bader_charge_e": 1.18}, "Rh_atom_farthest_off_a_site": {"height_A": 0.07, "neighbours_A": {"Rh": [2.37, 2.37, 2.49, 2.49, 2.5, 2.51, 2.58, 2.69, 2.71]}, "next_atom_beyond_those_A": 3.11, "Voronoi_volume_A3": 12.6, "from_the_nearest_Rh_site_A": 2.06}, "W_to_that_A": 5.31, "host_atoms_well_off_their_sites": 1, "over_the_lowest_form_eV": {"r²SCAN": 0.08}}, {"form": "D", "W": {"height_A": 1.22, "neighbours_A": {"Rh": [2.43, 2.48, 2.5, 2.51, 2.6, 2.64, 2.65, 2.67, 2.77, 3.0, 3.13]}, "next_atom_beyond_those_A": 3.57, "Voronoi_volume_A3": 13.8, "from_the_nearest_Rh_site_A": 0.23, "Bader_charge_e": 1.2}, "Rh_atom_farthest_off_a_site": {"height_A": 0.12, "neighbours_A": {"Rh": [2.37, 2.4, 2.48, 2.53, 2.56, 2.57, 2.71, 2.73, 2.92], "W": [2.5]}, "next_atom_beyond_those_A": 3.28, "Voronoi_volume_A3": 12.6, "from_the_nearest_Rh_site_A": 2.05}, "W_to_that_A": 2.5, "host_atoms_well_off_their_sites": 1, "over_the_lowest_form_eV": {"r²SCAN": 0.11}}, {"form": "E", "W": {"height_A": 0.23, "neighbours_A": {"Rh": [2.33, 2.43, 2.47, 2.47, 2.47, 2.55, 2.55, 2.76, 2.76, 2.82]}, "next_atom_beyond_those_A": 3.35, "Voronoi_volume_A3": 12.4, "from_the_nearest_Rh_site_A": 2.01, "Bader_charge_e": 1.15}, "over_the_lowest_form_eV": {"r²SCAN": 0.38}}, {"form": "F", "W": {"height_A": 0.01, "neighbours_A": {"Rh": [2.69, 2.7, 2.72, 2.72, 2.75, 2.79, 2.84, 2.86, 2.86, 2.95, 2.95, 2.95, 2.96]}, "next_atom_beyond_those_A": 3.71, "Voronoi_volume_A3": 16.0, "from_the_nearest_Rh_site_A": 0.11, "Bader_charge_e": 1.08}, "Rh_atom_farthest_off_a_site": {"height_A": 0.1, "neighbours_A": {"Rh": [2.37, 2.4, 2.47, 2.48, 2.49, 2.52, 2.56, 2.72], "W": [2.72]}, "next_atom_beyond_those_A": 3.0, "Voronoi_volume_A3": 12.5, "from_the_nearest_Rh_site_A": 2.08}, "W_to_that_A": 2.72, "host_atoms_well_off_their_sites": 1, "over_the_lowest_form_eV": {"r²SCAN": 0.79}}], "lowest_form_over_the_lowest_state_of_W_here_eV": {"r²SCAN": 1.17, "PBEsol": 1.24, "RPBE": 1.05}, "main_hops": [{"hop": 1, "between_forms": ["D", "E"], "atoms_that_move_A": [["Rh", 2.03], ["W", 2.02]], "W_at_the_top": {"height_A": 0.59, "neighbours_A": {"Rh": [2.35, 2.46, 2.46, 2.48, 2.52, 2.67, 2.67, 2.7]}, "next_atom_beyond_those_A": 3.08, "Voronoi_volume_A3": 13.7, "Bader_charge_e": 1.16}, "top_over_its_two_ends_eV": {"r²SCAN": [0.9, 0.63]}, "top_over_the_lowest_form_eV": {"r²SCAN": 1.01}}, {"hop": 2, "between_forms": ["D", "D"], "atoms_that_move_A": [["Rh", 2.4], ["Rh", 2.4]], "Rh_at_the_top": {"height_A": 0.48, "neighbours_A": {"Rh": [2.38, 2.48, 2.57, 2.61, 2.65, 2.73, 2.77], "W": [2.41]}, "next_atom_beyond_those_A": 3.05, "Voronoi_volume_A3": 14.3, "Bader_charge_e": -0.16}, "top_over_its_two_ends_eV": {"r²SCAN": [0.93, 0.93]}, "top_over_the_lowest_form_eV": {"r²SCAN": 1.04}}, {"hop": 3, "between_forms": ["E", "F"], "atoms_that_move_A": [["Rh", 2.61], ["W", 2.37]], "W_at_the_top": {"height_A": 0.05, "neighbours_A": {"Rh": [2.34, 2.46, 2.46, 2.56, 2.56, 2.73, 2.75, 2.92, 2.93]}, "next_atom_beyond_those_A": 3.11, "Voronoi_volume_A3": 14.4, "Bader_charge_e": 1.15}, "top_over_its_two_ends_eV": {"r²SCAN": [1.1, 0.69]}, "top_over_the_lowest_form_eV": {"r²SCAN": 1.47}}], "lowest_route_along_[001]": {"hops_in_a_repeat": 3, "repeat_A": {"[001]": 3.8, "[1-20]": 0.0}, "highest_hop": 2, "migration_barrier_eV": {"r²SCAN": 1.04, "PBEsol": 1.19, "RPBE": 0.97}}, "lowest_route_along_[1-20]": {"hops_in_a_repeat": 2, "repeat_A": {"[001]": 1.9, "[1-20]": 4.25}, "highest_hop": 3, "migration_barrier_eV": {"r²SCAN": 1.47, "PBEsol": 1.53, "RPBE": 1.35}}}], "result": {"in the perfect crystal": {"carried_in_r²SCAN_by": "W in place of Rh, with one Rh vacancy", "activation_energy_eV": {"r²SCAN": 4.17, "PBEsol": 4.44, "RPBE": 3.9}}, "along [001]": {"carried_in_r²SCAN_by": "W as an interstitial, or on a site beside an interstitial Rh atom", "activation_energy_eV": {"r²SCAN": 2.21, "PBEsol": 2.43, "RPBE": 2.02}}, "along [1-20]": {"carried_in_r²SCAN_by": "W in place of Rh, with one Rh vacancy", "activation_energy_eV": {"r²SCAN": 2.62, "PBEsol": 2.74, "RPBE": 2.4}}, "segregation_energy_eV_negative_if_bound": {"r²SCAN": -0.06, "PBEsol": -0.08, "RPBE": -0.06}, "easiest_top_over_the_lowest_state_in_the_perfect_crystal_eV": {"r²SCAN": 2.15, "PBEsol": 2.35, "RPBE": 1.97}, "easiest_direction_less_the_perfect_crystal_eV": {"r²SCAN": -1.96, "PBEsol": -2.01, "RPBE": -1.88}, "agreement": "The methods agree on the sign. In r²SCAN, PBEsol and RPBE the activation energy is lower along the boundary. They span 0.13 eV, or 6% of the largest.", "with_the_segregation_energy_counted": {"about": "That difference plus the segregation energy is the change in the activation energy of the flux of W, while it's dilute and in equilibrium with the perfect crystal. A strongly bound one soon fills its sites, and then gains less.", "easiest_direction_less_the_perfect_crystal_eV": {"r²SCAN": -2.02, "PBEsol": -2.09, "RPBE": -1.94}, "agreement": "The methods agree on the sign. In r²SCAN, PBEsol and RPBE that flux has a lower activation energy along the boundary. They span 0.15 eV, or 7% of the largest."}, "log10_rates": {"about": "The common logarithm of (kT/h) exp(−E/kT), per second, with that activation energy as E. The prefactor is assumed, and entropies and correlation are left out, so it may be off by a few powers of ten.", "at_100_C": {"easiest direction": {"r²SCAN": -17.0, "PBEsol": -19.9, "RPBE": -14.4, "spread": 5.5}, "perfect crystal": {"r²SCAN": -43.4, "PBEsol": -47.1, "RPBE": -39.8, "spread": 7.3}}, "at_400_C": {"easiest direction": {"r²SCAN": -3.4, "PBEsol": -5.0, "RPBE": -2.0, "spread": 3.0}, "perfect crystal": {"r²SCAN": -18.1, "PBEsol": -20.1, "RPBE": -16.1, "spread": 4.0}}}}, "structures": {"of": "W as an interstitial, or on a site beside an interstitial Rh atom, at the boundary, relaxed in r²SCAN", "cell_A": [[9.5016, -4.2492, 0.0], [0.0, 8.4984, 0.0], [0.0, 0.0, 26.248]], "boundary_at_z_A": 13.12, "symbols": "Rh Rh Rh Rh Rh Rh Rh Rh Rh Rh Rh Rh Rh Rh Rh Rh Rh Rh Rh Rh Rh Rh Rh Rh Rh Rh Rh Rh Rh Rh Rh Rh Rh Rh Rh Rh Rh Rh Rh Rh Rh Rh Rh Rh Rh Rh Rh Rh Rh Rh Rh Rh Rh Rh Rh Rh Rh Rh Rh Rh Rh Rh Rh Rh Rh Rh Rh Rh Rh Rh Rh Rh Rh Rh Rh Rh Rh Rh Rh Rh Rh Rh Rh Rh Rh Rh Rh Rh Rh Rh Rh Rh Rh Rh Rh Rh Rh Rh Rh Rh Rh Rh Rh Rh Rh Rh Rh Rh Rh Rh Rh Rh Rh Rh Rh Rh Rh Rh Rh Rh Rh Rh Rh Rh Rh Rh Rh Rh Rh Rh Rh Rh Rh Rh Rh Rh Rh Rh Rh Rh Rh Rh Rh Rh Rh Rh Rh Rh Rh Rh W", "lowest_form_A": [[0.95, 2.61, 1.15], [2.85, 0.88, 1.79], [2.85, 0.83, 24.38], [0.95, 2.54, 25.02], [0.95, 0.02, 26.21], [4.75, 2.61, 1.15], [6.65, 0.88, 1.79], [6.65, 0.83, 24.38], [4.75, 2.54, 25.02], [4.75, 0.02, 26.21], [2.85, 6.86, 1.15], [4.75, 5.13, 1.79], [4.75, 5.08, 24.38], [2.85, 6.79, 25.02], [2.85, 4.27, 26.21], [8.55, 2.61, 1.15], [10.45, 0.88, 1.79], [10.45, 0.83, 24.38], [8.55, 2.54, 25.02], [8.55, 0.02, 26.21], [6.65, 6.86, 1.15], [8.55, 5.13, 1.79], [8.55, 5.08, 24.38], [6.65, 6.79, 25.02], [6.65, 4.27, 26.21], [-0.95, 3.44, 2.68], [0.95, 1.71, 3.55], [2.85, 0.03, 4.35], [-0.96, 2.58, 5.22], [0.94, 0.89, 6.05], [0.94, 3.44, 6.89], [2.84, 1.75, 7.75], [0.94, 0.06, 8.55], [0.94, 2.61, 9.44], [2.85, 0.89, 10.29], [-0.97, 3.41, 11.22], [0.94, 1.69, 11.87], [0.92, 4.05, 13.13], [0.94, 1.61, 14.28], [-0.96, 3.32, 14.98], [0.98, 2.5, 16.72], [-0.95, 4.22, 17.54], [2.86, 1.66, 18.39], [0.96, 3.36, 19.27], [0.96, 0.82, 20.11], [-0.94, 2.5, 20.94], [0.95, 4.21, 21.8], [0.95, 1.65, 22.61], [-0.95, 3.38, 23.49], [2.85, 3.44, 2.68], [4.74, 1.71, 3.56], [6.64, 0.03, 4.36], [2.84, 2.58, 5.22], [4.74, 0.88, 6.09], [4.74, 3.44, 6.89], [6.64, 1.74, 7.76], [4.72, 0.03, 8.6], [4.73, 2.6, 9.42], [6.6, 0.86, 10.27], [2.85, 3.41, 11.23], [4.73, 1.7, 11.88], [4.77, 4.22, 13.12], [4.78, 1.62, 14.27], [2.86, 3.33, 14.95], [6.62, 0.79, 15.89], [4.74, 2.51, 16.73], [2.86, 4.19, 17.54], [6.65, 1.66, 18.41], [4.76, 3.36, 19.27], [4.75, 0.8, 20.07], [2.86, 2.51, 20.97], [4.76, 4.21, 21.8], [4.76, 1.64, 22.6], [2.85, 3.38, 23.49], [0.95, 7.68, 2.68], [2.85, 5.96, 3.57], [4.75, 4.28, 4.36], [0.94, 6.82, 5.23], [2.84, 5.13, 6.1], [2.84, 7.69, 6.87], [4.75, 5.98, 7.76], [2.83, 4.29, 8.64], [2.85, 6.85, 9.41], [4.78, 5.11, 10.27], [0.94, 7.76, 10.97], [3.01, 5.92, 11.86], [2.88, 8.49, 13.12], [2.97, 5.89, 14.31], [0.93, 6.61, 13.04], [4.79, 5.03, 15.87], [2.88, 6.79, 16.76], [0.97, 8.48, 17.61], [4.76, 5.9, 18.4], [2.86, 7.61, 19.3], [2.86, 5.04, 20.06], [0.96, 6.75, 20.94], [2.86, 8.46, 21.81], [2.86, 5.89, 22.6], [0.95, 7.62, 23.49], [6.65, 3.43, 2.68], [8.54, 1.71, 3.57], [10.45, 0.03, 4.36], [6.64, 2.57, 5.22], [8.54, 0.88, 6.1], [8.55, 3.44, 6.87], [10.44, 1.73, 7.77], [8.55, 0.04, 8.64], [8.53, 2.6, 9.4], [10.44, 0.87, 10.36], [6.6, 3.43, 11.19], [8.35, 1.68, 11.87], [8.51, 4.24, 13.05], [8.43, 1.53, 14.31], [6.66, 3.34, 14.97], [10.46, 0.78, 15.83], [8.56, 2.52, 16.75], [6.69, 4.22, 17.56], [10.46, 1.65, 18.4], [8.55, 3.36, 19.3], [8.56, 0.8, 20.07], [6.65, 2.5, 20.94], [8.55, 4.2, 21.82], [8.55, 1.64, 22.6], [6.65, 3.38, 23.49], [4.75, 7.68, 2.68], [6.65, 5.96, 3.56], [8.54, 4.28, 4.35], [4.75, 6.82, 5.23], [6.65, 5.13, 6.09], [6.65, 7.69, 6.88], [8.55, 6.0, 7.75], [6.66, 4.28, 8.6], [6.65, 6.84, 9.42], [8.53, 5.14, 10.29], [4.76, 7.67, 11.2], [6.64, 5.95, 11.89], [6.62, 8.44, 13.1], [6.68, 5.84, 14.28], [4.77, 7.62, 14.98], [8.56, 5.05, 15.87], [6.66, 6.76, 16.74], [4.74, 8.46, 17.56], [8.57, 5.92, 18.41], [6.67, 7.6, 19.29], [6.66, 5.05, 20.07], [4.76, 6.75, 20.94], [6.65, 8.46, 21.81], [6.66, 5.89, 22.6], [4.75, 7.62, 23.49], [0.98, -0.83, 15.18], [2.87, 0.8, 15.81]], "top_of_the_easiest_route_A": [[0.95, 2.61, 1.15], [2.85, 0.88, 1.79], [2.85, 0.83, 24.38], [0.95, 2.54, 25.02], [0.95, 0.02, 26.21], [4.75, 2.61, 1.15], [6.65, 0.88, 1.79], [6.65, 0.83, 24.38], [4.75, 2.54, 25.02], [4.75, 0.02, 26.21], [2.85, 6.86, 1.15], [4.75, 5.13, 1.79], [4.75, 5.08, 24.38], [2.85, 6.79, 25.02], [2.85, 4.27, 26.21], [8.55, 2.61, 1.15], [10.45, 0.88, 1.79], [10.45, 0.83, 24.38], [8.55, 2.54, 25.02], [8.55, 0.02, 26.21], [6.65, 6.86, 1.15], [8.55, 5.13, 1.79], [8.55, 5.08, 24.38], [6.65, 6.79, 25.02], [6.65, 4.27, 26.21], [-0.95, 3.41, 2.68], [0.95, 1.66, 3.56], [2.85, -0.03, 4.36], [-0.95, 2.5, 5.21], [0.95, 0.78, 6.09], [0.95, 3.34, 6.85], [2.85, 1.61, 7.73], [0.95, -0.11, 8.61], [0.95, 2.45, 9.41], [2.9, 0.69, 10.28], [-0.94, 3.21, 11.27], [2.27, 1.94, 13.6], [0.95, 4.33, 13.12], [-0.34, 1.93, 13.62], [-1.03, 3.66, 15.11], [2.87, 0.95, 15.89], [0.95, 2.68, 16.67], [-0.94, 4.37, 17.57], [2.85, 1.8, 18.39], [0.95, 3.47, 19.26], [0.95, 0.9, 20.05], [-0.95, 2.58, 20.94], [0.95, 4.26, 21.8], [0.95, 1.69, 22.59], [-0.95, 3.4, 23.49], [2.85, 3.41, 2.68], [4.75, 1.66, 3.56], [6.65, -0.03, 4.36], [2.85, 2.5, 5.22], [4.75, 0.78, 6.08], [4.74, 3.32, 6.88], [6.65, 1.61, 7.75], [4.79, -0.12, 8.58], [4.73, 2.44, 9.43], [6.64, 0.73, 10.3], [2.84, 3.22, 11.26], [4.75, 1.51, 11.89], [4.76, 4.24, 13.05], [4.83, 1.83, 14.28], [2.94, 3.66, 15.11], [6.62, 0.99, 15.89], [4.76, 2.69, 16.76], [2.84, 4.37, 17.58], [6.66, 1.8, 18.41], [4.75, 3.48, 19.29], [4.75, 0.91, 20.07], [2.85, 2.58, 20.94], [4.75, 4.27, 21.81], [4.75, 1.69, 22.6], [2.85, 3.4, 23.49], [0.95, 7.66, 2.68], [2.85, 5.92, 3.56], [4.75, 4.22, 4.36], [0.95, 6.74, 5.23], [2.85, 5.04, 6.09], [2.85, 7.58, 6.89], [4.75, 5.86, 7.75], [2.86, 4.14, 8.62], [2.86, 6.68, 9.42], [4.76, 4.98, 10.29], [0.95, 7.46, 11.21], [2.86, 5.74, 11.85], [2.99, 8.18, 12.87], [2.86, 6.06, 14.26], [0.95, 7.86, 14.84], [4.78, 5.24, 15.89], [2.84, 6.94, 16.72], [0.95, 8.62, 17.49], [4.74, 6.05, 18.41], [2.85, 7.73, 19.27], [2.85, 5.16, 20.08], [0.95, 6.84, 20.94], [2.85, 8.52, 21.8], [2.85, 5.94, 22.61], [0.95, 7.66, 23.49], [6.65, 3.41, 2.68], [8.55, 1.67, 3.56], [10.45, -0.03, 4.35], [6.65, 2.5, 5.22], [8.55, 0.79, 6.09], [8.55, 3.33, 6.89], [10.45, 1.6, 7.77], [8.55, -0.11, 8.62], [8.54, 2.43, 9.42], [10.45, 0.67, 10.3], [6.6, 3.25, 11.16], [8.54, 1.49, 11.85], [8.42, 3.94, 12.87], [8.54, 1.81, 14.27], [6.66, 3.52, 14.94], [10.45, 0.98, 15.85], [8.56, 2.69, 16.72], [6.65, 4.36, 17.55], [10.45, 1.8, 18.4], [8.56, 3.48, 19.27], [8.56, 0.91, 20.08], [6.65, 2.59, 20.95], [8.55, 4.27, 21.8], [8.55, 1.69, 22.61], [6.65, 3.4, 23.49], [4.75, 7.66, 2.68], [6.65, 5.91, 3.56], [8.55, 4.22, 4.36], [4.75, 6.75, 5.22], [6.65, 5.03, 6.08], [6.66, 7.57, 6.88], [8.56, 5.86, 7.73], [6.61, 4.13, 8.58], [6.68, 6.69, 9.43], [8.5, 4.93, 10.28], [4.8, 7.5, 11.16], [6.65, 5.76, 11.89], [6.64, 8.49, 13.05], [6.58, 6.08, 14.28], [4.74, 7.77, 14.93], [8.54, 5.19, 15.9], [6.64, 6.94, 16.76], [4.75, 8.61, 17.55], [8.55, 6.04, 18.39], [6.65, 7.73, 19.29], [6.65, 5.16, 20.07], [4.75, 6.84, 20.95], [6.65, 8.52, 21.81], [6.65, 5.94, 22.6], [4.75, 7.66, 23.49], [0.95, 1.41, 11.66]]}, "run_times": ["search for forms and paths on the learned potential PET-MAD, 26 runs (107 to 151 atoms): 2 to 2,381 s each on 8 vCPUs (AMD EPYC, AMD EPYC 9755, Intel Xeon).", "search for forms and paths on the learned potential PET-MAD, 3 runs (149 to 151 atoms): 43 to 3,823 s each on 16 vCPUs (AMD EPYC, AMD EPYC 9755).", "r²SCAN relaxations of forms, paths and saddles in the DFT code, 65 runs (149 to 151 atoms): 194 to 1,901 s each on 16 vCPUs (AMD EPYC, AMD EPYC 9755, Intel Xeon, Intel Xeon 6975P-C, Intel Xeon Platinum 8488C).", "r²SCAN single point, with a search for lower electronic states, in the DFT code, 29 runs (107 to 151 atoms): 35 to 80 s each on one H100.", "PBEsol stresses of the perfect crystal, for its lattice, in the DFT code (1 atoms): 6 s on 16 vCPUs (AMD EPYC).", "PBEsol single point, with a search for lower electronic states, in the DFT code, 10 runs (149 to 151 atoms): 26 to 40 s each on one H100.", "RPBE stresses of the perfect crystal, for its lattice, in the DFT code (1 atoms): 5 s on 16 vCPUs (AMD EPYC).", "RPBE single point, with a search for lower electronic states, in the DFT code, 10 runs (149 to 151 atoms): 27 to 35 s each on one H100.", "r²SCAN relaxations of forms, paths and saddles in the DFT code, 24 runs (149 atoms): 14 to 47 s each on one H100.", "force constants on the learned potential PET-MAD, from which DFT's optimiser starts, 20 runs (149 atoms): 44 to 100 s each on 8 vCPUs (AMD EPYC 9755).", "r²SCAN single point, with a search for lower electronic states, in the DFT code, 2 runs (108 to 150 atoms): 39 to 61 s each on one H200.", "PBEsol single point, with a search for lower electronic states, in the DFT code (150 atoms): 33 s on one H200.", "RPBE single point, with a search for lower electronic states, in the DFT code (150 atoms): 27 s on one H200.", "r²SCAN relaxations of forms, paths and saddles in the DFT code, 5 runs (107 to 108 atoms): 212 to 485 s each on 8 vCPUs (AMD EPYC, Intel Xeon).", "PBEsol single point, with a search for lower electronic states, in the DFT code, 5 runs (107 to 108 atoms): 139 to 406 s each on 8 vCPUs (AMD EPYC, AMD EPYC 9755, Intel Xeon, Intel Xeon 6975P-C).", "RPBE single point, with a search for lower electronic states, in the DFT code, 5 runs (107 to 108 atoms): 259 to 423 s each on 8 vCPUs (AMD EPYC, AMD EPYC 9755, Intel Xeon, Intel Xeon 6975P-C)."]}